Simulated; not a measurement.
{"material": "Pnna GeAsSe(001) on Pm-3m Ca₃BiN(100)", "family": "junctions of semiconductors and insulators", "design": {"substrate": "Ca3BiN", "film": "GeAsSe", "fit": 1}, "method": "One abrupt interface between two stoichiometric slabs in vacuum, at 0 K, with the film strained to the substrate. Indices are on the axes of each space group's standard setting. Each crystal was relaxed beforehand in r²SCAN+rVV10 in VASP. The learned potential PET-MAD ranked its faces and endings, and with D3 chose the arrangement, and but for magnetic metals and some other magnets set the film's thinning and inner displacements and each slab's far face, which DFT holds as they are. r²SCAN+rVV10 in our DFT code (PAW, 480 eV, dipole correction) relaxed up to 6 Å on each side of the interface, and the same atoms of each slab alone, for up to three pairs of endings. The values are those of the pair with the highest work of separation less the cost of its two cuts, which is the potential's less what the bare slabs gain in DFT. Band edges are those of the unstrained bulk crystals in HSE06, plus any spin–orbit shift, lined up by the atoms' potentials in each slab's middle, and followed to the interface along any field there. The spin–orbit shifts of Ca₃BiN are HSE06's own, on that build. They're how far the whole zone's edges move, against the mean potential, when the coupling is turned on. The spin–orbit shifts of GeAsSe are from r²SCAN in VASP.", "check_against_measurements": {"summary": "The valence offsets were compared with published measurements on 103 pairs, whatever face was measured, and the conduction offsets on 40, many of them derived from measured gaps. They were 0.91 and 0.93 eV off (root mean square). Half of the valence offsets were within 0.38 eV, but 19 missed by over 1 eV, and the worst by 3.9 eV. Sorted afterwards, those with a face that is said to be made neutral by a partly filled plane, or with a warning of a field, did no better than predicting no change, and those with a gap of over 6 eV were about 1.2 eV off. The work and the dipole are unchecked. About a fifth of the library was added after this comparison: most of its magnets, ordered alloys and semimetals, every crystal of over 24 atoms, and those with Pr, Nd or a noble gas.", "properties": {"valence offset": {"bar": "missed, with a mean error in a change of 0.92 eV, against a bar of 0.35 and 1.76 for predicting no change", "least_change_taken_as_resolved": "0.95 eV"}, "conduction offset": {"bar": "missed, with a mean error in a change of 0.70 eV, against a bar of 0.35 and 1.42 for predicting no change", "least_change_taken_as_resolved": "0.95 eV"}}}, "warnings": ["Nothing tests how far the two crystals would react in time, or whether this interface could be grown. Other faces, endings or oxygen contents can give very different values."], "caution": "Some of these results are doubtful; see the notes after them.", "substrate": {"formula": "Ca3BiN", "space_group": "Pm-3m", "lattice_lengths_A": [4.877, 4.877, 4.877], "face": "(100)", "cells_in_the_ending": 2, "outer_planes_before_relaxing": "Ca₂N, Ca₂Bi₂ at 2.4 Å", "on_the_relaxed_bare_face": "each element's outermost atom lies at a depth of 0.0 Å for Ca, 0.1 Å for N and 2.3 Å for Bi", "hse06_gap_eV": 0.6, "r2scan_rvv10_gap_without_spin_orbit_coupling_eV": 0.7, "spin_orbit_coupling_included": true, "bare_ionisation_energy_eV": 2.08, "bare_electron_affinity_eV": 1.48}, "film": {"formula": "GeAsSe", "space_group": "Pnna", "lattice_lengths_A": [5.091, 10.189, 11.843], "face": "(001)", "cells_in_the_ending": 1, "outer_planes_before_relaxing": "As₂Se₂, Ge₃ at 1.6 Å, Ge at 1.8 Å", "on_the_relaxed_bare_face": "each element's outermost atom lies at a depth of 0.0 Å for Se, 0.2 Å for As and 1.5 Å for Ge", "note": "The lattice lengths are the unstrained crystal's, and the bare levels the strained film's.", "hse06_gap_eV": 2.21, "r2scan_rvv10_gap_without_spin_orbit_coupling_eV": 1.83, "spin_orbit_coupling_included": true, "bare_ionisation_energy_eV": 5.86, "bare_electron_affinity_eV": 3.65}, "fit": "1 cell of GeAsSe(001) on 2 of Ca₃BiN(100), with [100] along [001], in 47.6 Å² and 98 atoms; the film is strained by −4.2% and −4.3% in the plane and +4.2% along its normal", "values": {"valence_offset_eV": -1.73, "conduction_offset_eV": -0.12, "work_of_separation_J_per_m2": 1.15, "shortest_distance_across_A": 1.8, "interface_dipole_eV": 2.06, "alignment": "between types I and II, as the two conduction edges are nearly level"}, "standard_errors": {}, "definitions": {"valence_offset_eV": "The film's valence edge less the substrate's.", "conduction_offset_eV": "The film's conduction edge less the substrate's.", "work_of_separation_J_per_m2": "The energy to part the interface into two relaxed slabs, with the film still strained.", "shortest_distance_across_A": "The shortest distance between an atom of the substrate and one of the film.", "interface_dipole_eV": "How far joining raises the film's levels against the substrate's, from where a common vacuum level puts them."}, "search": ["the learned potential PET-MAD, with D3's dispersion, relaxed 32 placings of 2 pairs of endings, and has a work of separation of 1.22 J/m² for this one", "Ca₃BiN(100) is made neutral by a partly filled outer plane, and ends, before relaxing and in 2 cells of its face, in Ca₂N, Ca₂Bi₂ at 2.4 Å", "GeAsSe ends, before relaxing and in one cell of its face, in As₂Se₂, Ge₃ at 1.6 Å, Ge at 1.8 Å"], "other_endings": ["in the same DFT with Ca₃BiN ending in CaBi, Ca₄N₂ at 2.4 Å, which ranks 0.84 J/m² behind: valence offset −1.44 eV, conduction offset +0.16 eV, dipole +0.81 eV and work of separation 0.44 J/m², with a bare ionisation energy of 3.61 eV for Ca₃BiN and As–Bi nearest across (its joined cell's furthest atom, of Bi, moved 0.31 Å)"], "bonding": "shortest distance across 1.80 Å (As–N, the film's atom first); contacts within 1.17 times their covalent radii and 0.7 Å of both atoms' shortest: As–N 2.1 per nm² at 1.80 Å, Se–Ca 8.4 per nm² at 2.90–3.10 Å, As–Ca 2.1 per nm² at 3.10 Å", "structure": {"cell_A": [[0.0, 4.877, 0.0], [-9.754, 0.0, 0.0], [0.0, 0.0, 61.44]], "symbols": "Ca Ca N Ca Bi Ca Bi Ca Ca N Ca Ca N Ca Bi Ca Bi Ca Ca N Ca Ca N Ca Bi Ca Bi Ca Ca N Ca Ca N Ca Bi Ca Bi Ca Ca N Ca Ca N Ca Bi Ca Bi Ca Ca N Se Se As As Ge Ge Ge Ge As As Se Se Se Se As As Ge Ge Ge Ge As As Se Se Se Se As As Ge Ge Ge Ge As As Se Se Se Se As As Ge Ge Ge Ge As As Se Se", "substrate_atoms": 50, "positions_from_the_learned_potential_A": [[-0.31, 2.44, 6.66], [-2.96, 4.87, 6.59], [-2.41, 2.44, 6.65], [-2.73, 2.44, 8.95], [-9.69, 4.88, 8.83], [-7.14, 2.44, 9.1], [-4.94, 4.87, 9.14], [-0.03, 2.44, 11.34], [-2.43, 4.88, 11.4], [-2.43, 2.44, 11.46], [-4.86, 2.44, 11.51], [-7.33, 0.0, 11.44], [-7.33, 2.44, 11.4], [-2.44, 2.44, 13.85], [0.0, 0.0, 13.85], [-7.32, 2.44, 13.85], [-4.88, 0.0, 13.85], [0.0, 2.44, 16.29], [-2.44, 0.0, 16.29], [-2.44, 2.44, 16.29], [-4.88, 2.44, 16.29], [-7.32, 0.0, 16.29], [-7.32, 2.44, 16.29], [-2.44, 2.44, 18.73], [0.0, 0.0, 18.73], [-7.32, 2.44, 18.73], [-4.88, 0.0, 18.73], [0.0, 2.44, 21.17], [-2.44, 0.0, 21.17], [-2.44, 2.44, 21.17], [-4.88, 2.44, 21.17], [-7.32, 0.0, 21.17], [-7.32, 2.44, 21.17], [-2.44, 2.44, 23.61], [0.0, 0.0, 23.61], [-7.32, 2.44, 23.61], [-4.88, 0.0, 23.61], [-9.75, 2.44, 25.98], [-2.46, 0.0, 26.06], [-2.45, 2.44, 26.09], [-4.88, 2.44, 26.12], [-7.3, 0.01, 26.04], [-7.31, 2.44, 26.01], [-2.29, 2.43, 28.43], [-0.05, 0.0, 28.27], [-7.46, 2.45, 28.43], [-4.88, 0.01, 28.55], [-5.11, 2.33, 31.16], [-7.89, 4.85, 30.76], [-7.4, 2.53, 30.83], [-2.63, 3.24, 54.85], [-5.65, 1.43, 54.85], [-8.16, 3.9, 54.62], [-0.12, 0.79, 54.62], [-4.14, 2.34, 53.33], [-6.58, 0.1, 53.14], [-1.69, 4.58, 53.15], [-9.01, 2.34, 52.96], [-5.0, 3.9, 51.68], [-3.27, 0.78, 51.68], [-0.78, 3.23, 51.44], [-7.49, 1.45, 51.44], [-7.5, 3.9, 48.64], [-0.77, 0.77, 48.64], [-3.27, 3.21, 48.43], [-5.01, 1.47, 48.43], [-9.01, 4.78, 47.1], [-1.69, 2.14, 46.95], [-6.58, 2.54, 46.94], [-4.14, 4.78, 46.78], [-0.14, 3.23, 45.45], [-8.15, 1.47, 45.45], [-5.65, 3.88, 45.24], [-2.62, 0.8, 45.25], [-2.62, 3.24, 42.47], [-5.65, 1.44, 42.47], [-8.15, 3.9, 42.25], [-0.13, 0.78, 42.27], [-4.13, 2.35, 40.94], [-6.58, 0.1, 40.76], [-1.69, 4.58, 40.77], [-9.02, 2.34, 40.61], [-5.0, 3.91, 39.28], [-3.27, 0.78, 39.28], [-0.78, 3.22, 39.07], [-7.5, 1.47, 39.07], [-7.7, 3.64, 36.51], [-0.8, 1.15, 36.07], [-3.18, 3.71, 35.74], [-4.86, 1.88, 35.8], [-8.56, 0.34, 35.06], [-1.45, 2.68, 34.37], [-7.0, 2.27, 34.66], [-3.98, 0.43, 34.12], [-9.67, 4.14, 33.12], [-8.23, 2.24, 32.43], [-5.69, 4.68, 32.7], [-2.49, 1.49, 32.53]], "relaxed_positions_A": [[-0.31, 2.44, 6.66], [-2.96, 4.87, 6.59], [-2.41, 2.44, 6.65], [-2.73, 2.44, 8.95], [-9.69, 4.88, 8.83], [-7.14, 2.44, 9.1], [-4.94, 4.87, 9.14], [-0.03, 2.44, 11.34], [-2.43, 4.88, 11.4], [-2.43, 2.44, 11.46], [-4.86, 2.44, 11.51], [-7.33, 0.0, 11.44], [-7.33, 2.44, 11.4], [-2.44, 2.44, 13.85], [0.0, 0.0, 13.85], [-7.32, 2.44, 13.85], [-4.88, 0.0, 13.85], [0.0, 2.44, 16.29], [-2.44, 0.0, 16.29], [-2.44, 2.44, 16.29], [-4.88, 2.44, 16.29], [-7.32, 0.0, 16.29], [-7.32, 2.44, 16.29], [-2.44, 2.44, 18.73], [0.0, 0.0, 18.73], [-7.32, 2.44, 18.73], [-4.88, 0.0, 18.73], [0.0, 2.44, 21.17], [-2.44, 0.0, 21.17], [-2.44, 2.44, 21.17], [-4.88, 2.44, 21.17], [-7.32, 0.0, 21.17], [-7.32, 2.44, 21.17], [-2.44, 2.44, 23.61], [0.0, 0.0, 23.61], [-7.32, 2.44, 23.61], [-4.88, 0.0, 23.61], [-9.76, 2.44, 25.98], [-2.46, -0.0, 26.05], [-2.46, 2.44, 26.09], [-4.89, 2.44, 26.11], [-7.32, -0.0, 26.04], [-7.31, 2.44, 26.04], [-2.3, 2.43, 28.42], [-0.06, -0.0, 28.31], [-7.47, 2.44, 28.41], [-4.9, -0.02, 28.59], [-5.07, 2.31, 31.11], [-7.84, 4.84, 30.74], [-7.39, 2.51, 30.87], [-2.61, 3.28, 54.85], [-5.63, 1.47, 54.85], [-8.14, 3.94, 54.62], [-0.1, 0.83, 54.62], [-4.12, 2.38, 53.33], [-6.57, 0.14, 53.14], [-1.68, 4.62, 53.15], [-9.0, 2.38, 52.96], [-4.98, 3.94, 51.68], [-3.26, 0.82, 51.68], [-0.77, 3.27, 51.44], [-7.47, 1.5, 51.44], [-7.48, 3.94, 48.64], [-0.75, 0.82, 48.64], [-3.25, 3.25, 48.43], [-4.99, 1.51, 48.43], [-8.99, 4.82, 47.1], [-1.67, 2.19, 46.95], [-6.57, 2.58, 46.94], [-4.12, 4.82, 46.78], [-0.12, 3.27, 45.45], [-8.13, 1.51, 45.45], [-5.63, 3.93, 45.24], [-2.61, 0.85, 45.25], [-2.61, 3.29, 42.48], [-5.63, 1.48, 42.47], [-8.14, 3.95, 42.25], [-0.12, 0.82, 42.27], [-4.12, 2.39, 40.94], [-6.57, 0.14, 40.76], [-1.68, 4.63, 40.77], [-9.0, 2.38, 40.61], [-4.99, 3.95, 39.28], [-3.25, 0.82, 39.28], [-0.76, 3.26, 39.07], [-7.48, 1.51, 39.07], [-7.64, 3.68, 36.52], [-0.79, 1.18, 36.1], [-3.17, 3.71, 35.79], [-4.82, 1.88, 35.84], [-8.53, 0.38, 35.06], [-1.44, 2.7, 34.4], [-6.95, 2.3, 34.67], [-3.96, 0.43, 34.14], [-9.65, 4.14, 33.15], [-8.19, 2.23, 32.45], [-5.66, 4.66, 32.71], [-2.47, 1.48, 32.58]], "largest_force_eV_per_A": 0.076}, "notes_on_the_results": {"warnings": ["Ca₃BiN's bare levels, and so the dipole, are those of its partly filled plane, and may be far from a real surface's. So may the line-up, where the crystals hardly bond.", "The crystals have begun to react or mix, and the values include that. These atoms have lost at least half of their shortest bonds to their own crystal, and are bonded to the other: 1 Se of GeAsSe (from Ge to Ca).", "The comparison with measurements had no search of the whole zone, and took every spin–orbit shift from r²SCAN, so it doesn't test how the edges of Ca₃BiN and GeAsSe are found here."]}, "run_times": ["structure search with the learned potential PET-MAD and D3 (98 atoms): 311 s on 16 vCPUs (AMD EPYC).", "r²SCAN+rVV10 potentials and edges of a bulk crystal in our DFT code, 2 runs (5 to 24 atoms): 5 to 32 s each on 16 vCPUs (AMD EPYC, Intel Xeon).", "HSE06 band edges of a bulk crystal in our DFT code (5 atoms): 7 s on 16 vCPUs (AMD EPYC).", "HSE06 band edges of a bulk crystal in our DFT code (24 atoms): 33 s on 60 vCPUs (Intel Xeon).", "r²SCAN+rVV10 relaxation of a slab in our DFT code, 5 runs (48 to 98 atoms): 50 to 705 s each on 16 vCPUs (AMD EPYC, Intel Xeon).", "r²SCAN+rVV10 single point of a slab in our DFT code, 5 runs (48 to 98 atoms): 41 to 252 s each on 16 vCPUs (AMD EPYC, Intel Xeon).", "HSE06 band edges of Ca₃BiN, at listed points and over the zone, in our DFT code (5 atoms): 8 s on 16 vCPUs (AMD EPYC).", "HSE06 band edges of Ca₃BiN over the zone, without and with spin–orbit coupling, each started from r²SCAN, in our DFT code (5 atoms): 58 s on 16 vCPUs (Intel Xeon).", "HSE06 band edges of GeAsSe, at listed points and over the zone, in our DFT code (24 atoms): 42 s on 16 vCPUs (Intel Xeon)."]}